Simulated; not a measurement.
{"formula": "La2Ni2Sn", "space_group": "C2/c", "property": "orbital make-up of the electronic states", "method": {"name": "r²SCAN, with Löwdin's projections of the states", "program": "our DFT code", "known_error": "In our tests on 61 crystals, our DFT code and VASP agreed within 0.05 eV on a centre and 1 point on a share nine times in ten, but another choice of orbitals often changes a share by 10 to 60% of itself, and typically moves a centre by 0.1 eV, or by 0.3 for an early metal's d and 0.7 for a metal's p."}, "notes": ["Our DFT code projects the states on free atoms' orbitals, made orthogonal by Löwdin's method, and our own script averages over energy, so counts and shares are approximate.", "A shell's centre is the mean energy of the middle 80% of its filled states, over all its element's atoms, and its marks are the means around their 10% and 90% points. Its count includes its share of the bonds, so a formally empty shell has one too.", "Energies are from the Fermi level, and states are counted down to −12 eV, or −17 for La 5d, Sn 5s and Sn 5p. A shell may have gaps between its marks, so its centre is a mean and needn't be a level. Weight in a distant band can pull a mark far out, and the centre too.", "Densities of states are of both spins, and are converged to about 5%, except beside narrow peaks and in dips. Those at the Fermi level are averaged over about 0.1 eV, so beside a steep edge they take in its tail.", "The rest of the states lies in shells that aren't named, such as most elements' outer s, or in no orbital, as between the atoms. Most metals' empty p shells aren't projected on, so their neighbours' counts and shares take in part of that weight.", "The d shell of La is wide enough to take in part of the neighbours' states, so its weight in the filled states and at the Fermi level can be too high.", "The f shell of La is empty in the free atom, so its count is mixed in from other states, and its weight in the filled states and at the Fermi level depends much on the projection.", "These states are calculated without spin–orbit coupling, which would split Sn 5p."], "caution": "The crystal's structure or ground state is in some doubt; see the notes after the results.", "values": {"filled_shells": {"La 5d": {"electrons_per_atom": 2.3, "centre_eV": -2.28, "lower_mark_eV": -5.4, "upper_mark_eV": -0.5}, "La 4f": {"electrons_per_atom": 0.2, "centre_eV": -1.54, "lower_mark_eV": -3.1, "upper_mark_eV": -0.3}, "Ni 3d": {"electrons_per_atom": 8.9, "centre_eV": -1.79, "lower_mark_eV": -2.6, "upper_mark_eV": -0.9}, "Sn 5s": {"electrons_per_atom": 1.3, "centre_eV": -7.76, "lower_mark_eV": -8.2, "upper_mark_eV": -4.9}, "Sn 5p": {"electrons_per_atom": 2.9, "centre_eV": -2.5, "lower_mark_eV": -4.3, "upper_mark_eV": -0.6}}, "states_at_the_fermi_level_per_eV_per_atom": 0.6, "mean_states_per_eV_per_atom_in_ranges_from_the_fermi_level": {"−1.5 to 0 eV": 1.07, "−0.3 to 0 eV": 0.57, "0 to 0.3 eV": 0.69, "0 to 1.5 eV": 0.92}, "shares_at_the_fermi_level_percent": {"La 5d": 41, "Ni 3d": 30, "Sn 5p": 12, "La 4f": 5, "Sn 5s": 1, "the rest": 11}, "states_at_the_fermi_level_per_eV_per_atom_of_its_element": {"La 5d": 0.62, "La 4f": 0.071, "Ni 3d": 0.45, "Sn 5s": 0.033, "Sn 5p": 0.34}}, "structure": {"cell": {"a": 9.983, "b": 5.653, "c": 8.193, "beta": 105.83}, "sites": [["La", "8f", 0.148, 0.159, 0.1514], ["Ni", "8f", 0.1435, 0.3576, 0.4994], ["Sn", "4e", 0, 0.6561, 0.25]], "relaxed_in": "r²SCAN", "starting_structure": "a guess, made by putting other elements into a known structure and scaling its cell"}, "ground_state": {"method": "r²SCAN", "program": "our DFT code", "energy_above_hull_meV_per_atom": 52, "magnetic_order": "none"}, "notes_on_the_results": {"notes": ["Within 1.5 eV of the Fermi level the density of states, per eV and atom and averaged over about 0.1 eV, is highest (2.65) at −1.45 eV. It stays above half of that from −2.53 to −1.23 eV, which reaches beyond those 1.5 eV. Within 1.5 eV of the Fermi level it is lowest (0.54) at −0.05 eV.", "The remaining notes are on the crystal's structure and ground state.", "Another structure of this formula, one built by analogy with a form of Pr₂Ni₂Sn, in space group Immm, lies 6 meV per atom below the crystal."]}, "run_times": {"this_property": ["Our DFT code, r²SCAN single point with density of states (10 atoms, 320 k-points, 1,764-point k-mesh for the density of states): 40 s on 16 vCPUs (AMD EPYC)."]}}